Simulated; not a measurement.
{"material": "amorphous Si₈₁Sr₁₃Ta₆ oxide", "family": "silicate, aluminate and oxynitride glasses", "design": {"Al": 0, "Mg": 0, "Sr": 13, "La": 0, "Y": 0, "Sc": 0, "Ta": 6, "Ti": 0, "nitrogen": 0}, "nominal_atomic_percent": {"Si": 27.93, "Sr": 4.48, "Ta": 2.07, "O": 65.52}, "method": "One small cell of this glass, which a learned potential quenched from the melt. r²SCAN in the DFT code relaxed the atoms without spin, in a cell whose volume the potential had set, and HSE06 was run on the result. A gap lies between a cell's highest filled and lowest empty levels at Γ, so tail and defect states count. The formation energy is from the elements' crystals and O₂ and N₂ molecules, with no correction. The quench is many orders of magnitude faster than any real melt's, and the glass has no hydrogen or pores, so a deposited film may be denser or lighter. This composition may crystallise or unmix when it is really melted.", "check_against_measurements": "None of these values has been checked against measurements.", "atoms_in_the_cell": {"O": 53, "Si": 22, "Sr": 4, "Ta": 2}, "shows_crystalline_order": false, "formation_energy_ev_per_atom": -2.975, "r2scan_gap_ev": 4.53, "hse06_gap_ev": 5.569, "relaxation": {"converged": true, "steps": 10, "energy_change_ev": -0.152, "largest_force_left_ev_per_angstrom": 0.045}, "structure_from_the_learned_potential": {"cubic_cell_side_angstrom": 10.725, "positions_angstrom": {"O": [[5.635, 6.827, 8.027], [9.834, 8.3, 2.256], [1.465, 4.498, 3.866], [4.417, 9.714, 6.531], [0.697, 9.11, 9.359], [0.874, 10.208, 4.004], [3.696, 5.204, 8.382], [1.274, 2.34, 1.183], [3.412, 2.201, 10.394], [9.398, 2.223, 7.695], [1.321, 4.481, 9.171], [0.769, 10.372, 0.987], [8.191, 3.527, 2.227], [4.883, 6.243, 10.57], [9.549, 2.789, 10.598], [0.765, 6.788, 8.305], [9.546, 1.256, 1.982], [8.385, 5.564, 3.776], [5.865, 7.727, 5.579], [3.784, 3.639, 4.831], [3.422, 0.668, 1.83], [6.085, 4.114, 3.686], [9.704, 4.889, 8.171], [2.082, 8.857, 7.209], [6.702, 5.698, 1.692], [1.819, 1.985, 4.066], [4.263, 6.562, 2.504], [9.388, 0.063, 9.956], [2.25, 0.435, 6.042], [10.524, 6.059, 5.213], [2.783, 2.784, 7.885], [2.458, 6.71, 4.64], [3.289, 0.283, 8.456], [5.636, 5.045, 6.052], [6.061, 8.17, 1.249], [1.094, 1.341, 9.403], [3.285, 3.296, 2.26], [3.154, 7.638, 9.194], [7.902, 6.424, 6.27], [6.025, 10.358, 4.662], [8.828, 8.409, 9.07], [5.895, 2.267, 5.544], [7.317, 3.691, 8.196], [10.275, 5.905, 10.607], [8.869, 4.054, 5.904], [9.956, 10.323, 7.477], [4.091, 8.744, 3.998], [1.825, 4.864, 6.503], [10.485, 1.257, 5.522], [6.968, 1.343, 1.164], [7.578, 1.413, 3.698], [2.098, 8.026, 2.402], [7.927, 0.664, 6.2]], "Si": [[0.071, 5.553, 9.14], [2.399, 4.353, 7.951], [5.118, 9.097, 5.24], [2.985, 10.196, 7.084], [2.637, 3.323, 3.752], [7.299, 4.739, 2.867], [4.364, 6.511, 9.047], [8.749, 3.759, 7.538], [2.895, 2.036, 1.236], [5.37, 3.763, 5.095], [9.877, 9.575, 8.943], [8.068, 1.85, 2.205], [3.238, 7.456, 3.411], [9.463, 0.923, 6.718], [2.631, 1.658, 9.056], [1.684, 8.08, 8.577], [1.178, 0.796, 4.913], [1.368, 5.575, 5.127], [8.947, 5.577, 5.333], [5.412, 6.714, 1.321], [6.275, 6.467, 6.552], [6.843, 1.027, 5.061]], "Sr": [[8.418, 7.48, 0.412], [5.448, 10.342, 2.068], [7.482, 1.814, 9.581], [10.599, 4.305, 1.637]], "Ta": [[10.596, 1.302, 0.203], [0.641, 9.244, 2.398]]}}, "structure_relaxed_by_dft": {"cubic_cell_side_angstrom": 10.725, "positions_angstrom": {"O": [[5.647, 6.811, 8.065], [9.899, 8.303, 2.221], [1.498, 4.482, 3.87], [4.427, 9.718, 6.573], [0.704, 9.11, 9.356], [0.818, 10.201, 4.033], [3.691, 5.204, 8.397], [1.269, 2.32, 1.16], [3.414, 2.167, 10.403], [9.363, 2.235, 7.699], [1.292, 4.475, 9.152], [0.746, 10.377, 0.993], [8.185, 3.527, 2.236], [4.873, 6.252, 10.592], [9.539, 2.806, 10.578], [0.788, 6.79, 8.284], [9.548, 1.268, 1.982], [8.337, 5.585, 3.788], [5.858, 7.71, 5.626], [3.802, 3.597, 4.851], [3.409, 0.645, 1.843], [6.092, 4.068, 3.709], [9.704, 4.926, 8.092], [2.084, 8.866, 7.208], [6.675, 5.672, 1.709], [1.833, 1.959, 4.029], [4.278, 6.547, 2.545], [9.401, 0.089, 9.928], [2.263, 0.443, 6.026], [10.51, 6.014, 5.198], [2.8, 2.798, 7.89], [2.433, 6.722, 4.644], [3.268, 0.298, 8.456], [5.643, 5.034, 6.065], [6.062, 8.164, 1.275], [1.077, 1.383, 9.397], [3.299, 3.268, 2.259], [3.165, 7.649, 9.191], [7.908, 6.408, 6.304], [6.033, 10.337, 4.701], [8.849, 8.414, 9.048], [5.92, 2.251, 5.582], [7.312, 3.75, 8.179], [10.253, 5.895, 10.566], [8.815, 4.03, 5.87], [9.985, 10.341, 7.467], [4.102, 8.73, 4.043], [1.833, 4.869, 6.504], [10.501, 1.318, 5.527], [6.967, 1.352, 1.134], [7.513, 1.394, 3.661], [2.16, 8.047, 2.385], [7.964, 0.667, 6.177]], "Si": [[0.059, 5.563, 9.099], [2.391, 4.36, 7.962], [5.119, 9.089, 5.28], [2.975, 10.206, 7.089], [2.664, 3.302, 3.747], [7.283, 4.722, 2.881], [4.355, 6.51, 9.066], [8.732, 3.77, 7.513], [2.882, 2.002, 1.244], [5.39, 3.739, 5.125], [9.885, 9.583, 8.93], [8.063, 1.843, 2.188], [3.247, 7.459, 3.424], [9.487, 0.946, 6.722], [2.616, 1.674, 9.061], [1.69, 8.088, 8.574], [1.167, 0.791, 4.904], [1.365, 5.56, 5.123], [8.924, 5.557, 5.332], [5.412, 6.716, 1.347], [6.284, 6.45, 6.588], [6.858, 1.016, 5.065]], "Sr": [[8.448, 7.515, 0.402], [5.458, 10.372, 2.066], [7.445, 1.872, 9.557], [10.6, 4.295, 1.574]], "Ta": [[10.567, 1.323, 0.182], [0.677, 9.262, 2.397]]}}, "run_times": ["a learned potential's quench at 7 K/ps in LAMMPS, 4 melts to a run, 4 runs (400 atoms): 3,422 to 3,495 s each on 4 vCPUs (AMD EPYC).", "a learned potential's quench of 6 small cells in LAMMPS (79 atoms): 175 s on 4 vCPUs (AMD EPYC).", "r²SCAN relaxation, 6 runs (79 to 81 atoms): 57 to 227 s each on 16 vCPUs (AMD EPYC, Intel Xeon).", "r²SCAN single point, 6 runs (79 to 81 atoms): 7 to 16 s each on 16 vCPUs (AMD EPYC, Intel Xeon).", "HSE06 single point, 6 runs (79 to 81 atoms): 13 to 47 s each on 16 vCPUs (AMD EPYC, Intel Xeon)."]}